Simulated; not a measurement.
{"material": "I4₁/a BaAu₂O₄(112) on Fm-3m SrSe(100)", "family": "junctions of semiconductors and insulators", "design": {"substrate": "SrSe", "film": "BaAu2O4", "fit": 1}, "method": "One abrupt interface between two stoichiometric slabs in vacuum, at 0 K, with the film strained to the substrate. Indices are on the axes of each space group's standard setting. Each crystal was relaxed beforehand in r²SCAN+rVV10 in VASP. The learned potential PET-MAD ranked its faces and endings, and with D3 chose the arrangement, and but for magnetic metals and some other magnets set the film's thinning and inner displacements and each slab's far face, which DFT holds as they are. r²SCAN+rVV10 in our DFT code (PAW, 480 eV, dipole correction) relaxed up to 6 Å on each side of the interface, and the same atoms of each slab alone, for up to three pairs of endings. The values are those of the pair with the highest work of separation less the cost of its two cuts, which is the potential's less what the bare slabs gain in DFT. Band edges are those of the unstrained bulk crystals in HSE06, plus any spin–orbit shift from r²SCAN in VASP, lined up by the atoms' potentials in each slab's middle, and followed to the interface along any field there.", "check_against_measurements": {"summary": "The valence offsets were compared with published measurements on 103 pairs, whatever face was measured, and the conduction offsets on 40, many of them derived from measured gaps. They were 0.91 and 0.93 eV off (root mean square). Half of the valence offsets were within 0.38 eV, but 19 missed by over 1 eV, and the worst by 3.9 eV. Sorted afterwards, those with a face that is said to be made neutral by a partly filled plane, or with a warning of a field, did no better than predicting no change, and those with a gap of over 6 eV were about 1.2 eV off. The work and the dipole are unchecked. About a fifth of the library was added after this comparison: most of its magnets, ordered alloys and semimetals, every crystal of over 24 atoms, and those with Pr, Nd or a noble gas.", "properties": {"valence offset": {"bar": "missed, with a mean error in a change of 0.92 eV, against a bar of 0.35 and 1.76 for predicting no change", "least_change_taken_as_resolved": "0.95 eV"}, "conduction offset": {"bar": "missed, with a mean error in a change of 0.70 eV, against a bar of 0.35 and 1.42 for predicting no change", "least_change_taken_as_resolved": "0.95 eV"}}}, "known_limit": "Our DFT code often warns that a k-mesh, which is shifted off Γ, lacks the crystal's symmetry. For 107 bulk crystals with that warning, the HSE06 gaps were within 0.1 eV of VASP's. Its effect on the slabs is untested.", "warnings": ["Nothing tests how far the two crystals would react in time, or whether this interface could be grown. Other faces, endings or oxygen contents can give very different values."], "caution": "Some of these results are doubtful; see the notes after them.", "substrate": {"formula": "SrSe", "space_group": "Fm-3m", "lattice_lengths_A": [6.251, 6.251, 6.251], "face": "(100)", "cells_in_the_ending": 1, "outer_planes_before_relaxing": "SrSe, SrSe at 3.1 Å", "on_the_relaxed_bare_face": "each element's outermost atom lies at a depth of 0.0 Å for Se and 0.1 Å for Sr", "hse06_gap_eV": 2.94, "r2scan_rvv10_gap_without_spin_orbit_coupling_eV": 2.6, "spin_orbit_coupling_included": true, "bare_ionisation_energy_eV": 4.91, "bare_electron_affinity_eV": 1.97}, "film": {"formula": "BaAu2O4", "space_group": "I4_1/a", "lattice_lengths_A": [6.426, 6.426, 10.284], "face": "(112)", "cells_in_the_ending": 1, "outer_planes_before_relaxing": "AuO, O at 0.6 Å, O at 1.0 Å, Ba₂Au₂O₂ at 1.7 Å (the cut goes through a plane of Au₂O₂, and leaves it partly filled, with AuO)", "on_the_relaxed_bare_face": "each element's outermost atom lies at a depth of 0.0 Å for O, 0.9 Å for Au and 2.2 Å for Ba", "note": "The lattice lengths are the unstrained crystal's, and the bare levels the strained film's.", "hse06_gap_eV": 3.01, "r2scan_rvv10_gap_without_spin_orbit_coupling_eV": 1.83, "spin_orbit_coupling_included": true, "bare_ionisation_energy_eV": 6.69, "bare_electron_affinity_eV": 3.69}, "fit": "2 cells of BaAu₂O₄(112) on 6 of SrSe(100), with [1-10] along [011], in 117.2 Å² and 240 atoms; the film is strained by −2.7% and −3.4% in the plane and +3.5% along its normal", "values": {"valence_offset_eV": -0.74, "conduction_offset_eV": -0.67, "work_of_separation_J_per_m2": 1.34, "shortest_distance_across_A": 1.85, "interface_dipole_eV": 1.04, "alignment": "staggered (type II), with the lower conduction edge in BaAu₂O₄ and the higher valence edge in SrSe"}, "standard_errors": {}, "definitions": {"valence_offset_eV": "The film's valence edge less the substrate's.", "conduction_offset_eV": "The film's conduction edge less the substrate's.", "work_of_separation_J_per_m2": "The energy to part the interface into two relaxed slabs, with the film still strained.", "shortest_distance_across_A": "The shortest distance between an atom of the substrate and one of the film.", "interface_dipole_eV": "How far joining raises the film's levels against the substrate's, from where a common vacuum level puts them."}, "search": ["the learned potential PET-MAD, with D3's dispersion, relaxed 32 placings, and has a work of separation of 1.64 J/m² for this one", "SrSe ends, before relaxing and in one cell of its face, in SrSe, SrSe at 3.1 Å", "BaAu₂O₄ ends, before relaxing and in one cell of its face, in AuO, O at 0.6 Å, O at 1.0 Å, Ba₂Au₂O₂ at 1.7 Å (the cut goes through a plane of Au₂O₂, and leaves it partly filled, with AuO)"], "other_endings": [], "bonding": "shortest distance across 1.85 Å (O–Se, the film's atom first); contacts within 1.17 times their covalent radii and 0.7 Å of both atoms' shortest: O–Se 0.9 per nm² at 1.85 Å, O–Sr 6.8 per nm² at 2.31–2.60 Å, Au–Se 1.7 per nm² at 2.42–2.47 Å, Au–Sr 0.9 per nm² at 3.00 Å, Ba–Se 0.9 per nm² at 3.79 Å", "structure": {"cell_A": [[8.84, 0.0, 0.0], [0.0, 13.261, 0.0], [0.0, 0.0, 51.84]], "symbols": "Sr Se Sr Se Sr Se Sr Se Sr Se Sr Se Sr Se Sr Se Sr Se Sr Se Sr Se Sr Se Sr Se Sr Se Sr Se Sr Se Sr Se Sr Se Sr Se Sr Se Sr Se Sr Se Sr Se Sr Se Sr Se Sr Se Sr Se Sr Se Sr Se Sr Se Sr Se Sr Se Sr Se Sr Se Sr Se Sr Se Au O O O O Ba Ba Au Au O O O O Au Au O O O O Ba Ba Au Au O O O O Au Au O O O O Ba Ba Au Au O O O O Au Au O O O O Ba Ba Au Au O O O O Au Au O O O O Ba Ba Au Au O O O O Au Au O O O O Ba Ba Au Au O O O O Au Au O O O O Ba Ba Au Au O O O O Au Au O O O O Ba Ba Au Au O O O O Au Au O O O O Ba Ba Au Au O O O O Au Au O O O O Ba Ba Au Au O O O O Au Au O O O O Ba Ba Au Au O O O O Au Au O O O O Ba Ba Au Au O O O O Au", "substrate_atoms": 72, "positions_from_the_learned_potential_A": [[2.21, 2.21, 6.62], [0.0, 0.0, 6.54], [0.0, 0.0, 9.66], [2.21, 2.21, 9.68], [2.21, 2.21, 12.8], [0.0, 0.0, 12.8], [0.0, 0.0, 15.92], [2.21, 2.21, 15.92], [2.22, 2.2, 19.1], [8.83, 0.03, 18.9], [8.78, 13.14, 21.97], [2.17, 2.08, 22.36], [2.21, 6.63, 6.62], [0.0, 4.42, 6.54], [0.0, 4.43, 9.66], [2.21, 6.63, 9.68], [2.21, 6.63, 12.8], [0.0, 4.42, 12.8], [0.0, 4.42, 15.92], [2.21, 6.63, 15.92], [2.3, 6.66, 19.13], [0.02, 4.46, 19.09], [8.82, 4.56, 22.18], [2.45, 6.67, 22.24], [2.21, 11.05, 6.62], [0.0, 8.84, 6.54], [0.0, 8.85, 9.66], [2.21, 11.05, 9.68], [2.21, 11.05, 12.8], [0.0, 8.84, 12.8], [0.0, 8.84, 15.92], [2.21, 11.05, 15.92], [2.26, 11.0, 19.09], [8.83, 8.77, 18.97], [8.83, 8.74, 22.03], [2.16, 10.99, 22.04], [6.63, 2.21, 6.62], [4.42, 0.0, 6.54], [4.43, 0.0, 9.66], [6.63, 2.21, 9.68], [6.63, 2.21, 12.8], [4.42, 0.0, 12.8], [4.42, 0.0, 15.92], [6.63, 2.21, 15.92], [6.59, 2.25, 19.19], [4.42, 0.03, 19.02], [4.42, 13.21, 22.25], [6.65, 2.29, 22.31], [6.63, 6.63, 6.62], [4.42, 4.42, 6.54], [4.43, 4.43, 9.66], [6.63, 6.63, 9.68], [6.63, 6.63, 12.8], [4.42, 4.42, 12.8], [4.42, 4.42, 15.92], [6.63, 6.63, 15.92], [6.56, 6.63, 19.08], [4.39, 4.41, 19.03], [4.42, 4.32, 23.27], [6.43, 6.77, 22.29], [6.63, 11.05, 6.62], [4.42, 8.84, 6.54], [4.43, 8.85, 9.66], [6.63, 11.05, 9.68], [6.63, 11.05, 12.8], [4.42, 8.84, 12.8], [4.42, 8.84, 15.92], [6.63, 11.05, 15.92], [6.6, 11.0, 19.07], [4.45, 8.82, 18.93], [4.6, 10.06, 23.88], [6.74, 10.98, 22.06], [5.51, 12.31, 44.69], [2.11, 3.36, 44.46], [6.49, 10.71, 45.3], [8.52, 12.6, 44.61], [1.85, 2.23, 43.69], [2.11, 12.59, 43.72], [4.57, 2.78, 43.68], [7.88, 10.86, 43.86], [7.79, 0.9, 43.63], [4.61, 0.29, 43.38], [7.11, 2.66, 42.92], [0.42, 11.03, 42.38], [3.73, 11.45, 41.85], [1.1, 2.6, 41.84], [5.37, 12.59, 41.76], [7.09, 0.31, 41.76], [1.72, 0.74, 41.37], [4.01, 2.35, 40.93], [6.15, 11.65, 40.17], [6.58, 2.38, 40.12], [8.82, 12.33, 40.09], [3.27, 0.7, 40.1], [3.26, 4.01, 40.1], [0.36, 3.0, 40.0], [2.53, 12.31, 39.27], [4.87, 0.65, 38.89], [8.2, 1.11, 38.32], [5.49, 12.1, 38.33], [1.06, 2.16, 38.32], [2.77, 3.19, 38.33], [6.1, 3.65, 37.76], [8.43, 11.89, 37.38], [1.76, 1.3, 36.64], [2.15, 11.89, 36.58], [4.39, 1.96, 36.55], [7.69, 3.61, 36.56], [7.7, 0.29, 36.56], [4.79, 12.54, 36.49], [6.95, 1.95, 35.74], [0.45, 3.56, 35.36], [3.78, 4.02, 34.8], [1.06, 1.74, 34.8], [5.48, 11.7, 34.8], [7.19, 12.73, 34.81], [1.68, 13.19, 34.24], [4.01, 1.54, 33.86], [6.18, 10.84, 33.12], [6.57, 1.53, 33.06], [8.81, 11.5, 33.02], [3.27, 13.14, 33.04], [3.28, 3.2, 33.04], [0.37, 2.19, 32.96], [2.53, 11.49, 32.22], [4.87, 13.1, 31.84], [8.2, 0.3, 31.27], [5.49, 11.28, 31.28], [1.06, 1.34, 31.28], [2.77, 2.38, 31.29], [6.1, 2.83, 30.72], [8.43, 11.07, 30.34], [1.84, 0.41, 29.7], [2.18, 11.02, 29.54], [4.43, 1.14, 29.42], [7.7, 2.78, 29.53], [7.71, 12.74, 29.48], [4.87, 11.73, 29.41], [6.99, 1.14, 28.66], [0.53, 2.71, 28.45], [3.86, 3.22, 27.7], [1.1, 0.87, 27.91], [5.58, 10.84, 27.69], [7.23, 11.96, 27.68], [1.69, 12.32, 27.27], [3.86, 0.77, 26.66], [6.22, 3.3, 26.09], [6.47, 0.73, 25.72], [8.76, 10.87, 25.76], [3.18, 12.34, 25.91], [3.11, 2.46, 25.89], [0.24, 1.32, 26.22], [2.55, 10.53, 25.27], [4.58, 12.42, 24.48], [8.64, 13.08, 24.24], [1.28, 1.21, 24.52], [5.51, 5.68, 44.69], [2.11, 9.99, 44.46], [6.49, 4.08, 45.3], [8.52, 5.97, 44.61], [1.85, 8.86, 43.69], [2.11, 5.96, 43.72], [4.57, 9.41, 43.68], [7.88, 4.23, 43.86], [7.79, 7.53, 43.63], [4.61, 6.92, 43.38], [7.11, 9.29, 42.92], [0.42, 4.4, 42.38], [3.73, 4.82, 41.85], [1.1, 9.23, 41.84], [5.37, 5.95, 41.76], [7.09, 6.94, 41.76], [1.72, 7.37, 41.37], [4.01, 8.99, 40.93], [6.15, 5.02, 40.17], [6.58, 9.01, 40.12], [8.82, 5.7, 40.09], [3.27, 7.33, 40.1], [3.26, 10.64, 40.1], [0.36, 9.64, 40.0], [2.53, 5.68, 39.27], [4.87, 7.28, 38.89], [8.2, 7.74, 38.32], [5.49, 5.47, 38.33], [1.06, 8.79, 38.32], [2.77, 9.82, 38.33], [6.1, 10.28, 37.76], [8.43, 5.26, 37.38], [1.76, 7.93, 36.64], [2.15, 5.26, 36.58], [4.39, 8.59, 36.55], [7.69, 10.24, 36.56], [7.7, 6.92, 36.56], [4.79, 5.91, 36.49], [6.95, 8.58, 35.74], [0.45, 10.19, 35.36], [3.78, 10.65, 34.8], [1.06, 8.37, 34.8], [5.48, 5.07, 34.8], [7.19, 6.1, 34.81], [1.68, 6.56, 34.24], [4.01, 8.17, 33.86], [6.18, 4.21, 33.12], [6.57, 8.16, 33.06], [8.81, 4.87, 33.02], [3.27, 6.51, 33.04], [3.28, 9.83, 33.04], [0.37, 8.82, 32.96], [2.53, 4.86, 32.22], [4.87, 6.47, 31.84], [8.2, 6.93, 31.27], [5.49, 4.65, 31.28], [1.06, 7.97, 31.28], [2.77, 9.01, 31.29], [6.1, 9.46, 30.72], [8.43, 4.44, 30.34], [1.74, 7.15, 29.58], [2.22, 4.47, 29.53], [4.43, 7.75, 29.57], [7.69, 9.44, 29.49], [7.71, 6.11, 29.51], [4.84, 5.1, 29.43], [6.97, 7.77, 28.68], [0.41, 9.43, 28.25], [3.89, 9.82, 27.83], [0.97, 7.58, 27.76], [5.57, 4.19, 27.73], [7.25, 5.3, 27.75], [1.53, 5.72, 27.23], [3.93, 7.26, 27.05], [6.12, 9.96, 25.96], [6.56, 7.33, 25.97], [8.75, 3.97, 26.11], [3.21, 5.72, 26.07], [3.12, 8.89, 26.25], [0.36, 8.01, 25.9], [2.5, 4.16, 25.02], [4.82, 5.82, 24.96], [7.98, 6.54, 23.32], [1.67, 7.52, 24.4]], "relaxed_positions_A": [[2.21, 2.21, 6.62], [0.0, 0.0, 6.54], [0.0, 0.0, 9.66], [2.21, 2.21, 9.68], [2.21, 2.21, 12.8], [0.0, 0.0, 12.8], [0.0, 0.0, 15.92], [2.21, 2.21, 15.92], [2.23, 2.21, 19.03], [8.84, 0.03, 18.93], [8.79, 13.16, 21.95], [2.17, 2.07, 22.34], [2.21, 6.63, 6.62], [0.0, 4.42, 6.54], [0.0, 4.43, 9.66], [2.21, 6.63, 9.68], [2.21, 6.63, 12.8], [0.0, 4.42, 12.8], [0.0, 4.42, 15.92], [2.21, 6.63, 15.92], [2.3, 6.66, 19.07], [0.02, 4.47, 19.14], [8.83, 4.53, 22.18], [2.48, 6.68, 22.29], [2.21, 11.05, 6.62], [0.0, 8.84, 6.54], [0.0, 8.85, 9.66], [2.21, 11.05, 9.68], [2.21, 11.05, 12.8], [0.0, 8.84, 12.8], [0.0, 8.84, 15.92], [2.21, 11.05, 15.92], [2.25, 11.03, 19.03], [8.84, 8.78, 19.01], [8.86, 8.76, 22.02], [2.2, 11.0, 22.03], [6.63, 2.21, 6.62], [4.42, 0.0, 6.54], [4.43, 0.0, 9.66], [6.63, 2.21, 9.68], [6.63, 2.21, 12.8], [4.42, 0.0, 12.8], [4.42, 0.0, 15.92], [6.63, 2.21, 15.92], [6.59, 2.25, 19.14], [4.43, 0.02, 19.06], [4.46, 13.22, 22.24], [6.67, 2.28, 22.33], [6.63, 6.63, 6.62], [4.42, 4.42, 6.54], [4.43, 4.43, 9.66], [6.63, 6.63, 9.68], [6.63, 6.63, 12.8], [4.42, 4.42, 12.8], [4.42, 4.42, 15.92], [6.63, 6.63, 15.92], [6.56, 6.63, 19.03], [4.39, 4.41, 19.1], [4.41, 4.28, 23.25], [6.39, 6.83, 22.35], [6.63, 11.05, 6.62], [4.42, 8.84, 6.54], [4.43, 8.85, 9.66], [6.63, 11.05, 9.68], [6.63, 11.05, 12.8], [4.42, 8.84, 12.8], [4.42, 8.84, 15.92], [6.63, 11.05, 15.92], [6.6, 11.02, 19.02], [4.44, 8.84, 18.98], [4.63, 10.1, 23.91], [6.78, 10.99, 22.08], [5.5, 12.3, 44.67], [2.1, 3.35, 44.45], [6.48, 10.71, 45.29], [8.51, 12.6, 44.6], [1.84, 2.22, 43.68], [2.1, 12.59, 43.71], [4.56, 2.77, 43.67], [7.87, 10.85, 43.84], [7.78, 0.9, 43.61], [4.6, 0.28, 43.36], [7.1, 2.66, 42.9], [0.4, 11.02, 42.37], [3.72, 11.44, 41.84], [1.09, 2.59, 41.83], [5.36, 12.58, 41.75], [7.08, 0.31, 41.74], [1.71, 0.74, 41.36], [4.0, 2.35, 40.91], [6.14, 11.64, 40.15], [6.57, 2.38, 40.11], [8.81, 12.33, 40.08], [3.26, 0.7, 40.09], [3.24, 4.0, 40.09], [0.34, 3.0, 39.98], [2.52, 12.3, 39.25], [4.86, 0.65, 38.88], [8.19, 1.11, 38.31], [5.47, 12.09, 38.31], [1.05, 2.15, 38.31], [2.76, 3.19, 38.32], [6.09, 3.65, 37.75], [8.42, 11.88, 37.37], [1.75, 1.3, 36.63], [2.14, 11.88, 36.57], [4.38, 1.96, 36.53], [7.68, 3.6, 36.55], [7.69, 0.29, 36.55], [4.78, 12.54, 36.48], [6.94, 1.95, 35.73], [0.44, 3.56, 35.35], [3.77, 4.01, 34.79], [1.05, 1.74, 34.79], [5.47, 11.69, 34.79], [7.18, 12.73, 34.8], [1.67, 13.18, 34.23], [4.0, 1.53, 33.85], [6.17, 10.83, 33.11], [6.56, 1.53, 33.04], [8.8, 11.5, 33.01], [3.26, 13.14, 33.02], [3.26, 3.2, 33.03], [0.36, 2.19, 32.95], [2.52, 11.49, 32.21], [4.86, 13.09, 31.83], [8.19, 0.29, 31.26], [5.47, 11.28, 31.27], [1.05, 1.34, 31.27], [2.76, 2.37, 31.27], [6.09, 2.83, 30.71], [8.42, 11.07, 30.32], [1.82, 0.41, 29.68], [2.17, 11.04, 29.54], [4.41, 1.13, 29.43], [7.69, 2.78, 29.52], [7.69, 12.73, 29.49], [4.85, 11.73, 29.4], [6.97, 1.14, 28.66], [0.52, 2.72, 28.43], [3.82, 3.21, 27.71], [1.08, 0.88, 27.89], [5.54, 10.83, 27.7], [7.19, 11.94, 27.69], [1.68, 12.32, 27.25], [3.89, 0.75, 26.66], [6.19, 3.3, 26.1], [6.48, 0.71, 25.77], [8.75, 10.83, 25.84], [3.17, 12.35, 25.9], [3.13, 2.42, 25.89], [0.23, 1.34, 26.2], [2.52, 10.54, 25.23], [4.58, 12.43, 24.48], [8.66, 13.01, 24.25], [1.29, 1.2, 24.48], [5.5, 5.67, 44.67], [2.1, 9.98, 44.45], [6.48, 4.08, 45.29], [8.51, 5.97, 44.6], [1.84, 8.85, 43.68], [2.1, 5.96, 43.71], [4.56, 9.4, 43.67], [7.87, 4.22, 43.84], [7.78, 7.53, 43.61], [4.6, 6.92, 43.36], [7.1, 9.29, 42.9], [0.4, 4.39, 42.37], [3.72, 4.81, 41.84], [1.09, 9.22, 41.83], [5.36, 5.95, 41.75], [7.08, 6.94, 41.74], [1.71, 7.37, 41.36], [4.0, 8.98, 40.91], [6.14, 5.01, 40.15], [6.57, 9.01, 40.11], [8.81, 5.7, 40.08], [3.26, 7.33, 40.09], [3.24, 10.63, 40.09], [0.34, 9.63, 39.98], [2.52, 5.67, 39.25], [4.86, 7.28, 38.88], [8.19, 7.74, 38.31], [5.47, 5.46, 38.31], [1.05, 8.79, 38.31], [2.76, 9.82, 38.32], [6.09, 10.28, 37.75], [8.42, 5.25, 37.37], [1.75, 7.93, 36.63], [2.14, 5.25, 36.57], [4.38, 8.59, 36.53], [7.68, 10.23, 36.55], [7.69, 6.92, 36.55], [4.78, 5.91, 36.48], [6.94, 8.58, 35.73], [0.44, 10.19, 35.35], [3.77, 10.64, 34.79], [1.05, 8.37, 34.79], [5.47, 5.06, 34.79], [7.18, 6.1, 34.8], [1.67, 6.55, 34.23], [4.0, 8.16, 33.85], [6.17, 4.2, 33.11], [6.56, 8.16, 33.04], [8.8, 4.86, 33.01], [3.26, 6.51, 33.02], [3.26, 9.83, 33.03], [0.36, 8.82, 32.95], [2.52, 4.86, 32.21], [4.86, 6.46, 31.83], [8.19, 6.92, 31.26], [5.47, 4.65, 31.27], [1.05, 7.97, 31.27], [2.76, 9.0, 31.27], [6.09, 9.46, 30.71], [8.42, 4.44, 30.32], [1.73, 7.13, 29.59], [2.21, 4.46, 29.54], [4.41, 7.75, 29.56], [7.68, 9.43, 29.5], [7.69, 6.1, 29.51], [4.83, 5.1, 29.42], [6.95, 7.76, 28.69], [0.41, 9.41, 28.27], [3.85, 9.82, 27.81], [0.99, 7.57, 27.77], [5.53, 4.17, 27.74], [7.21, 5.28, 27.75], [1.56, 5.72, 27.21], [3.96, 7.28, 27.01], [6.08, 9.95, 25.98], [6.57, 7.33, 26.02], [8.75, 3.96, 26.15], [3.23, 5.71, 26.06], [3.11, 8.89, 26.2], [0.35, 8.0, 25.91], [2.52, 4.13, 25.03], [4.85, 5.75, 24.97], [7.98, 6.57, 23.25], [1.63, 7.51, 24.4]], "largest_force_eV_per_A": 0.043}, "notes_on_the_results": {"warnings": ["Alone, the slab of BaAu₂O₄ has states deep in its gap, as a face that isn't fully reconstructed does. Its bare levels, the dipole and the work may therefore be far from a real surface's, and so may the line-up where the crystals hardly bond.", "The joined cell has next to no gap in r²SCAN, so the offsets depend on how the states there are filled.", "The joined cell has rearranged, moving an atom of Sr in SrSe by 2.2 Å, and another search could end elsewhere.", "The crystals have begun to react or mix, and the values include that. These atoms have lost at least half of their shortest bonds to their own crystal, and are bonded to the other: 1 O of BaAu₂O₄ (from Au to Se) and 1 Au of BaAu₂O₄ (from O to Se).", "Alone, the slab of BaAu₂O₄ has rearranged, moving an atom of O by 3.9 Å. Its bare levels are that slab's, and the work is measured against it."]}, "run_times": ["structure search with the learned potential PET-MAD and D3 (240 atoms): 753 s on 16 vCPUs (AMD EPYC).", "r²SCAN+rVV10 potentials and edges of a bulk crystal in our DFT code, 2 runs (2 to 14 atoms): 7 s each on 16 vCPUs (AMD EPYC, Intel Xeon).", "HSE06 band edges of a bulk crystal in our DFT code, 2 runs (2 to 14 atoms): 6 to 18 s each on 16 vCPUs (AMD EPYC, Intel Xeon).", "r²SCAN+rVV10 relaxation of a slab in our DFT code, 3 runs (72 to 240 atoms): 73 to 1,988 s each on 16 vCPUs (Intel Xeon).", "r²SCAN+rVV10 single point of a slab in our DFT code (240 atoms): 477 s on 60 vCPUs (Intel Xeon).", "r²SCAN+rVV10 single point of a slab in our DFT code, 2 runs (72 to 168 atoms): 79 to 613 s each on 16 vCPUs (Intel Xeon)."]}